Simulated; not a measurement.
{"formula": "CmSi3N5", "space_group": "P2_12_12_1", "property": "effective masses", "method": {"name": "r²SCAN without spin–orbit coupling or phonons, as the bare bands' conductivity masses, averaged over each edge's carriers at 300 K", "program": "The DFT code and BoltzTraP2 26.3.1"}, "notes": ["A carrier's mass is the harmonic mean over directions.", "The distance to the next band is the least at one k-point, among the states within 0.1 eV of the edge.", "The moments are held in their order, which a real crystal may have lost at 300 K. Another order, even of nearly the same energy, can halve or double a heavy mass.", "Values are capped at 50 mₑ. A heavier mass is only rough, and the interpolation's noise can make it far too light.", "In reality an actinide's 5f bands are much changed by spin–orbit coupling and by correlation, which are left out, so the figures for any edge that is made of them are only a rough guide.", "Coordinates of k are in the reciprocal axes of the conventional cell.", "The remaining notes are on the crystal's structure and ground state.", "Nearly all the compounds of Cm from which the hull is built are copies of like elements' compounds, so a missing competing phase is likelier than usual.", "The gap in r²SCAN is typically 20 to 30% too narrow, by our tests.", "With spin–orbit coupling a gap in r²SCAN is usually too narrow, so it needn't be nearer the real one than the gap without.", "r²SCAN can choose the wrong magnetic order, or give one to a crystal that really has none."], "caution": "Some of these results are doubtful; see the notes after them.", "values": {"electron_mass_mₑ": 45, "electron_masses_by_direction_mₑ": {"along a": 34, "along c": 39, "along b": "over 50"}, "electron_density_of_states_mass_mₑ": 22, "effective_density_of_conduction_states_at_300_K_per_cm3": 2.6e+21, "conduction_bottom_at": "near k = (0.08, 0.42, 0)", "distance_to_the_next_conduction_band_of_its_spin_eV": 0.0, "hole_mass_mₑ": 3.4, "hole_masses_by_direction_mₑ": {"along c": 2.0, "along b": 3.5, "along a": 12}, "hole_density_of_states_mass_mₑ": 3.4, "effective_density_of_valence_states_at_300_K_per_cm3": 1.6e+20, "valence_top_at": "Γ", "distance_to_the_next_valence_band_of_its_spin_eV": 0.02}, "structure": {"cell": {"a": 4.759, "b": 7.798, "c": 11.202}, "sites": [["Cm", "4a", -0.0003, 0.058, 0.3268], ["Si", "4a", 0.0204, 0.6624, 0.8377], ["Si", "4a", 0.0125, 0.7929, 0.5829], ["Si", "4a", 0.0289, 0.966, 0.0406], ["N", "4a", 0.0552, 0.8432, 0.9186], ["N", "4a", 0.1742, 0.8874, 0.1688], ["N", "4a", 0.174, 0.7069, 0.7033], ["N", "4a", 0.191, 0.4807, 0.9047], ["N", "4a", 0.2123, 0.148, 0.987]], "relaxed_in": "r²SCAN", "starting_structure": "a guess, made by putting other elements into another crystal's structure, with its cell estimated from like compounds, by learned potentials and a fit to DFT's volumes"}, "ground_state": {"method": "r²SCAN", "program": "dft", "energy_above_hull_meV_per_atom": 14, "magnetic_order": "antiferromagnetic", "kind_of_order_is_decided_in_this_method": false}, "notes_on_the_results": {"notes": ["Electrons, whose edge lies at a point near k = (0.08, 0.42, 0): 34.5 mₑ along a, 38.7 along c and 83 along b, with a harmonic mean of 44.9. Their density-of-states mass, with all bands and valleys, is 22.0 mₑ. At the edge's own wavevector, the next band of its spin lies 0.03 eV higher. Among the states within 0.1 eV of the edge, that vertical distance falls to zero.", "HSE06 puts the conduction bottom at Γ, so the electrons' masses may differ from these.", "The remaining notes are on the crystal's structure and ground state.", "The magnetic order is undecided, since the lowest states are too close to rank with confidence.", "The gap depends on the order: in r²SCAN and on the same k-points, another state, with a net moment of 3.5 μB per formula unit, has a gap that is 0.13 eV narrower."], "on_the_method": {"known_error": "We have no test on magnets or on bands as narrow as its electrons' and holes', whose masses depend strongly on the functional, and whose real carriers often hop as small polarons."}}, "run_times": {"this_property": ["r²SCAN single point with band energies, 9 runs (36 atoms, 96 k-points, spin-polarised): from 54 s (bands at 1 k-point) to 3.4 min (bands at 287 k-points) on 16 vCPUs, summing to 21 min.", "BoltzTraP2, band interpolation and Boltzmann transport (36 atoms, 38 bands, 650 irreducible k-points): 41 s on 4 vCPUs (AMD EPYC).", "Together these used 5.7 vCPU-hours."]}}